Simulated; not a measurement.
{"property": "nucleation of a metal on a surface: a small cluster", "metal": "Ru", "atoms": 3, "substrate": "Si(100)-(2×1), with one OH and one H on each dimer, and every OH on the same side of the row", "series": ["Ru clusters on Si(100)-(2×1), with one OH and one H on each dimer, and every OH on the same side of the row, by the number of atoms", "Clusters of 3 atoms on Si(100)-(2×1), with one OH and one H on each dimer, and every OH on the same side of the row, by the metal", "Clusters of 3 Ru atoms, by the substrate"], "slab": "The slab was cut from the bulk crystal, with 7 atomic layers and an H-capped back. The lowest 2 layers and their H are held. Its cell has 84 atoms.", "method": "Plane-wave PAW DFT, with a dipole correction, a 2×2 k-mesh shifted off Γ and 0.03 eV of Gaussian smearing, from which the energies are extrapolated to none. r²SCAN+rVV10 (cutoff 570 eV) chose the structures. PBEsol (510 eV) and rev-vdW-DF2 (510 eV) relaxed those again wherever they give a value, with no wider search. All are on r²SCAN+rVV10's lattice. In the DFT code each final energy had a search for lower electronic states with collinear spins, which doesn't try every magnetic order. There is no spin–orbit, zero-point or thermal term, and no vibrations were calculated. The free atom is in each method's lowest state, which needn't be the real atom's.", "search": "The learned potentials PET-MAD-S v1.6.0 and PET-OMat-S v1.0.0 (with D3) and a third one relaxed 594 random, grown and altered starts, some of them as deep as the lone adatom, and any that split or came within 4.3 Å of its periodic image was dropped. r²SCAN+rVV10 at 450 eV on a 1×1 k-mesh shifted off Γ began to relax 17 of their low structures, and went on with 8, of which 3 had the full settings. A potential also chose some of the relaxations' steps, but every structure here ends on DFT's own forces (at most 0.06 eV/Å, or 0.08 in the other relaxed methods). The lone adatom was relaxed from a structure that another search had found.", "definitions": "On the learned potentials most of this metal's clusters break bonds of this surface, so flat and heaped ones aren't compared. The energies are of the lowest structure that was met by relaxing clusters onto the surface, and include any reaction, so the binding against free atoms is only a lower bound. A positive binding is a gain.", "known_errors": "This method missed our own marks against measurements. In r²SCAN+rVV10, dimers' binding on metals had a median error of 47% (0.09 eV; always guessing the measured median gives 34%), too strong in 6 of 14, with the right sign in 10 of 11 changes over 0.1 eV. Lone atoms' binding, nearly all on metals, had a median error of 26% (0.53 eV; always guessing the measured median gives 15%), too strong in 21 of 26, with the right sign in 48 of 62 changes over 0.1 eV. Whether the flat cluster of six is the lower gave the observed wetting in 50 of 59 pairs, and wrongly said 'wets' in 9 and 'does not wet' in 0, while guessing that metals alone are wetted gets 50. No nitride, silica or passivated face was among these. A search of twice the effort from another seed, on 5 random pairs of this sort, ended over 0.1 eV lower for 3 of 10 structures and as much higher for 1 (by at most 0.6 eV, or 4% of that one's binding against free atoms).", "doubts": ["Some of these results are doubtful; see the notes after them."], "energies_eV": {"binding per atom, against lone adatoms": {"r²SCAN+rVV10": 0.34, "PBEsol": 0.51, "rev-vdW-DF2": 0.35}, "energy per atom over the bulk metal": {"r²SCAN+rVV10": 0.57, "PBEsol": 0.42, "rev-vdW-DF2": 0.64}, "binding per atom, against free atoms": {"r²SCAN+rVV10": 6.1, "PBEsol": 7.35, "rev-vdW-DF2": 6.52}}, "agreement_on_the_sign": {"binding per atom, against lone adatoms": "all 3 methods agree"}, "structures_in_r²SCAN+rVV10": {"surface_cell_ang": [[10.87, 0.0], [0.0, 10.87]], "lowest": {"shape": "planar", "distances_between_neighbours_ang": [2.91, 3.03], "each_atom's_nearest_in_the_slab_ang": ["Si 2.32, Si 2.33, Si 2.33, Si 2.47, Si 2.52, Si 2.58", "Si 2.29, Si 2.34, Si 2.34, Si 2.40", "Si 2.30, Si 2.33, Si 2.35, Si 2.39, Si 2.42"], "heights_over_the_clean_slab's_highest_atom_but_H_ang": [-2.85, -3.25, -2.87], "slab_bonds_parted": {"H–O": 2, "Si–Si": 7}, "largest_move_of_a_slab_atom_but_H_ang": 2.09, "atoms'_Hirshfeld_moments_muB": [0.0, 0.0, 0.0], "moment_of_the_cell_muB": 0.0, "highest_filled_and_lowest_empty_level_on_the_mesh_from_the_vacuum_eV": [-5.15, -4.4], "binding_within_the_cluster_lifted_off_and_frozen_eV": 2.83, "binding_of_that_frozen_cluster_to_the_slab_eV": 15.47, "distance_to_its_periodic_image_ang": 6.5, "atoms_from_its_middle_ang": ["Ru 1.32 -0.03 0.14", "Ru -0.69 2.20 -0.26", "Ru -0.64 -2.17 0.12"], "nearest_slab_atoms_ang": ["Si -2.86 2.00 0.42", "Si -1.13 -0.06 -0.64", "Si 0.17 -0.95 1.93", "Si 2.79 1.78 0.21", "Si 0.41 1.47 1.68", "Si -2.61 -3.44 0.20", "Si -0.41 -3.09 2.31", "Si 0.25 1.99 -2.46", "Si 1.44 -2.20 -1.14", "Si 3.15 -1.33 1.17", "Si 1.56 3.34 -1.04", "Si -0.02 4.72 0.16", "Si -1.81 3.82 1.51", "Si -1.29 -4.76 -1.24", "Si 2.80 -0.74 -2.45", "Si 0.09 -3.44 -2.58", "O -0.38 0.41 2.72", "H 1.00 2.52 2.55", "Si 4.24 0.69 -1.26"]}}, "lone_adatom": {"binding_against_the_free_atom_eV": {"r²SCAN+rVV10": 5.76, "PBEsol": 6.84, "rev-vdW-DF2": 6.17}, "in_r²SCAN+rVV10": {"each_atom's_nearest_in_the_slab_ang": ["Si 2.20, Si 2.33, Si 2.36, Si 2.38, Si 2.41"], "heights_over_the_clean_slab's_highest_atom_but_H_ang": [-2.61], "slab_bonds_parted": {"H–O": 2, "Si–Si": 2}, "largest_move_of_a_slab_atom_but_H_ang": 1.84, "atoms'_Hirshfeld_moments_muB": [0.0], "moment_of_the_cell_muB": 0.0, "highest_filled_and_lowest_empty_level_on_the_mesh_from_the_vacuum_eV": [-4.52, -3.72]}}, "free_atom's_unpaired_electrons": {"r²SCAN+rVV10": 4.0, "PBEsol": 4.0, "rev-vdW-DF2": 4.0, "HSE06+D3(BJ)": 4.0}, "bulk_metal_cohesive_energy_eV": {"r²SCAN+rVV10": 6.67, "PBEsol": 7.77, "rev-vdW-DF2": 7.16}, "clean_slab_in_r²SCAN+rVV10": {"band_edges_from_the_vacuum_on_a_2x2_mesh_through_Gamma_eV": [-4.86, -3.55]}, "other_runs": "Those of the lone adatom, the clean slab and the other references are in this pair's record of two atoms, and each smaller cluster's in its own.", "notes_on_the_results": {"doubts": ["Under the lone adatom, a slab atom over 4.5 Å away moved by 2.1 Å, so its energy may include a change of the surface itself.", "The lone adatom lies 2.6 Å below the slab's highest atom but H, and so in the surface or a hollow of it.", "Under the lowest cluster of 2, a slab atom over 4.5 Å away moved by 2.9 Å, so its energy may include a change of the surface itself.", "An atom of the lowest cluster of 2 lies 2.8 Å below the slab's highest atom but H, and so in the surface or a hollow of it.", "Under the lowest cluster, a slab atom over 4.5 Å away moved by 1.3 Å, so its energy may include a change of the surface itself.", "An atom of the lowest cluster lies 3.2 Å below the slab's highest atom but H, and so in the surface or a hollow of it.", "The cluster that the energies use lies wholly beneath the slab's top layer, so they say nothing of how the metal binds to this surface or wets it.", "On the learned potentials, bonds of the slab parted under 100% of the clusters of four that were let down on it. Such structures are many, so a lower one may well have been missed, for the lone adatom too."]}, "run_times": ["relaxations with a learned potential, and not DFT, 2 runs (87 atoms): 18 to 30 s each on one shared H100.", "search for a cluster's structures on the learned potential PET-MAD-S v1.6.0 (87 atoms): 2,268 s on 8 vCPUs (Intel Xeon).", "search for a cluster's structures on the learned potential PET-OMat-S v1.0.0 (87 atoms): 1,113 s on 8 vCPUs (AMD EPYC).", "r²SCAN+rVV10 points of a first look at a cluster, in the DFT code, 5 runs (87 atoms): 118 to 923 s each on 8 vCPUs (AMD EPYC, Intel Xeon).", "r²SCAN+rVV10 points of a first look at a cluster (first steps chosen on PET-MAD-S v1.6.0, corrected to them), in the DFT code, 3 runs (87 atoms): 195 to 524 s each on 8 vCPUs (AMD EPYC, Intel Xeon).", "r²SCAN+rVV10 points of a first look at a cluster (first steps chosen on PET-OMat-S v1.0.0, corrected to them), in the DFT code (87 atoms): 133 s on 8 vCPUs (AMD EPYC).", "r²SCAN+rVV10 points that relax a cluster, in the DFT code (87 atoms): 26 s on 8 vCPUs (AMD EPYC).", "r²SCAN+rVV10 points that relax a cluster (first steps chosen on PET-OMat-S v1.0.0, corrected to them), in the DFT code (87 atoms): 265 s on 8 vCPUs (Intel Xeon).", "r²SCAN+rVV10 points that relax a cluster (first steps chosen on PET-MAD-S v1.6.0, corrected to them), in the DFT code, 2 runs (87 atoms): 90 to 270 s each on 8 vCPUs (AMD EPYC, Intel Xeon).", "r²SCAN+rVV10 points that relax a cluster, with the search for lower states, in the DFT code (87 atoms): 1,474 s on 16 vCPUs (Intel Xeon).", "search for a cluster's structures at the lone adatom's depth, on the learned potential PET-MAD-S v1.6.0, 2 runs (87 atoms): 121 to 181 s each on 16 vCPUs (AMD EPYC, Intel Xeon).", "search for a cluster's structures at the lone adatom's depth, on the learned potential PET-OMat-S v1.0.0, 2 runs (87 atoms): 166 to 248 s each on 16 vCPUs (AMD EPYC).", "r²SCAN+rVV10 points of a first look at a cluster (first steps chosen on PET-MAD-S v1.6.0, corrected to them), in the DFT code, 4 runs (87 atoms): 23 to 70 s each on one H100.", "r²SCAN+rVV10 points of a first look at a cluster (first steps chosen on PET-OMat-S v1.0.0, corrected to them), in the DFT code, 4 runs (87 atoms): 22 to 30 s each on one H100.", "r²SCAN+rVV10 points that relax a cluster (first steps chosen on PET-MAD-S v1.6.0, corrected to them), in the DFT code, 2 runs (87 atoms): 21 to 57 s each on one H100.", "r²SCAN+rVV10 points that relax a cluster (first steps chosen on PET-OMat-S v1.0.0, corrected to them), in the DFT code, 2 runs (87 atoms): 20 to 22 s each on one H100.", "r²SCAN+rVV10 points that relax a cluster, with the search for lower states (first steps chosen on PET-OMat-S v1.0.0, corrected to them), in the DFT code (87 atoms): 30 s on one H100.", "r²SCAN+rVV10 points that relax a cluster, with the search for lower states (first steps chosen on PET-MAD-S v1.6.0, corrected to them), in the DFT code (87 atoms): 31 s on one H100.", "PBEsol points that relax a cluster, with the search for lower states (first steps chosen on PET-MAD-S v1.6.0, corrected to them), in the DFT code (87 atoms): 46 s on one H100.", "rev-vdW-DF2 points that relax a cluster, with the search for lower states (first steps chosen on PET-MAD-S v1.6.0, corrected to them), in the DFT code (87 atoms): 45 s on one H100.", "r²SCAN+rVV10 single points of a cluster lifted off its slab, with the search for lower states, in the DFT code (3 atoms): 42 s on one H100."]}